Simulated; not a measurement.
{"material": "Cmcm HfGe₂(010) on P-4m2 InGaSb₂(100) [zincblende (110)]", "family": "metals on semiconductors and insulators", "design": {"substrate": "InGaSb2", "film": "HfGe2", "fit": 1}, "method": "One abrupt interface between two stoichiometric slabs in vacuum, at 0 K, with the film strained to the substrate. Indices are on the axes of each space group's standard setting. Each crystal was relaxed beforehand in r²SCAN+rVV10 in VASP. The learned potential PET-MAD ranked its faces and endings, and with D3 chose the arrangement, and but for magnetic metals and some other magnets set the film's thinning and inner displacements and each slab's far face, which DFT holds as they are. r²SCAN+rVV10 in our DFT code (PAW, 480 eV, dipole correction) relaxed up to 6 Å on each side of the interface, and the same atoms of each slab alone, for up to three pairs of endings. The values are those of the pair with the highest work of separation less the cost of its two cuts, which is the potential's less what the bare slabs gain in DFT. Band edges are those of the unstrained bulk crystals in HSE06, plus any spin–orbit shift from r²SCAN in VASP, lined up by the atoms' potentials in each slab's middle, and followed to the interface along any field there.", "check_against_measurements": {"summary": "The barriers were compared with published measurements on 249 pairs, whatever face was measured and with a pair's two barriers related by its measured gap, and were 0.45 eV off for electrons and 0.53 for holes (root mean square), with the largest misses on wide gaps. Their differences between two substrates under one metal beat predicting none, though for electrons only narrowly without the gaps of over 5 eV, but those between two metals on one substrate didn't: they were 0.44 eV off against 0.38, though 70% of those measured at 0.2 eV or more had the right sign. The works were compared with those of 62 pairs, mostly from liquid drops on ceramics or glass and then raised by 28% (the median by which the solid metals' calculated surface energies exceed their liquids' measured surface tensions), and were 0.76 J/m² too high on average, most of all on nitrides, SiC and diamond, and their differences were worse than predicting none (1.04 against 0.54 J/m²). The dipole is unchecked. Where two metals' barriers were calculated to differ by 0.65 eV or more, the measured difference was typically a third of that, so a ranking of metals is the calculation's, and may not hold in real contacts. The 25 electron barriers that were calculated at 0.6 eV or less, with 1.5 eV or more for holes, were 0.5 eV too low on average. About a fifth of the library was added after this comparison: most of its magnets, ordered alloys and semimetals, every crystal of over 24 atoms, and those with Pr, Nd or a noble gas. Eleven electron barriers with those metals, seven of them Cr's, were then 0.77 eV off, or 0.43 without Cr on BN, which was 2.2 eV too low. Three more were stopped unfinished.", "properties": {"electron barrier": {"bar": "missed, with an error in a change of substrate of 0.63 eV, against a bar of 0.40 and 1.31 for predicting no change", "least_change_taken_as_resolved": "0.65 eV"}, "hole barrier": {"bar": "missed, with an error in a change of substrate of 0.80 eV, against a bar of 0.40 and 1.71 for predicting no change", "least_change_taken_as_resolved": "0.8 eV"}}, "failed": {"a barrier's change between two metals on one substrate": "an error of 0.44 eV, against a bar of 0.40 and 0.38 for predicting no change", "work of separation": "an error in a change of 1.04 J/m², against a bar of 0.45 and 0.54 for predicting no change"}}, "known_limit": "Against measurements of liquid metals on crystals with a gap, this method's works of separation did worse than predicting no change. They are those of ideal, clean faces, and can be many times the measured ones, above all on diamond, SiC and nitrides.", "warnings": ["Under this face, InGaSb₂'s ordered cell has planes with unlike shares of In and Ga, where a random alloy's are alike. So its bare levels and the values belong to this ordering and ending, and needn't be the alloy's.", "InGaSb₂ is a small ordered cell, which stands for a crystal whose mixed atoms are usually disordered. Its gap and band edges may differ from a random one's by a few tenths of an eV.", "Nothing tests how far the two crystals would react in time, or whether this interface could be grown. Other faces, endings or oxygen contents can give very different values."], "caution": "Some of these results are doubtful; see the notes after them.", "substrate": {"formula": "InGaSb2", "space_group": "P-4m2", "lattice_lengths_A": [4.445, 4.445, 6.388], "face": "(100)", "cells_in_the_ending": 1, "outer_planes_before_relaxing": "GaSb, InSb at 2.2 Å", "on_the_relaxed_bare_face": "each element's outermost atom lies at a depth of 0.0 Å for Sb, 0.9 Å for Ga and 2.4 Å for In", "hse06_gap_eV": 0.11, "r2scan_rvv10_gap_without_spin_orbit_coupling_eV": 0.06, "spin_orbit_coupling_included": true, "bare_ionisation_energy_eV": 4.59, "bare_electron_affinity_eV": 4.47}, "film": {"formula": "HfGe2", "space_group": "Cmcm", "lattice_lengths_A": [3.78, 14.938, 3.733], "face": "(010)", "cells_in_the_ending": 1, "outer_planes_before_relaxing": "Hf, Ge at 0.7 Å, Ge at 2.5 Å", "on_the_relaxed_bare_face": "each element's outermost atom lies at a depth of 0.0 Å for Ge and 0.2 Å for Hf", "note": "The lattice lengths are the unstrained crystal's, and the bare levels the strained film's.", "bare_work_function_eV": 3.78}, "fit": "6 cells of HfGe₂(010) on 3 of InGaSb₂(100), with [100] along [011], in 85.2 Å² and 132 atoms; the film is strained by +3.1% and −2.4% in the plane and −0.2% along its normal", "values": {"electron_barrier_eV": 0.04, "hole_barrier_eV": 0.08, "work_of_separation_J_per_m2": 1.35, "shortest_distance_across_A": 2.71, "interface_dipole_eV": -0.73}, "standard_errors": {"work_of_separation_J_per_m2": 0.02, "electron_barrier_eV": 0.2, "hole_barrier_eV": 0.2, "interface_dipole_eV": 0.22, "shortest_distance_across_A": 0.01}, "definitions": {"electron_barrier_eV": "The substrate's conduction edge less the Fermi level.", "hole_barrier_eV": "The Fermi level less the substrate's valence edge.", "work_of_separation_J_per_m2": "The energy to part the interface into two relaxed slabs, with the film still strained.", "shortest_distance_across_A": "The shortest distance between an atom of the substrate and one of the film.", "interface_dipole_eV": "How far joining raises the film's levels against the substrate's, from where a common vacuum level puts them.", "standard_errors": "Rough allowances for tied endings, a field in a slab, charge in r²SCAN's bands or a semimetal's gap on the k-mesh. They aren't statistical, and leave out the method's own error."}, "search": ["the learned potential PET-MAD, with D3's dispersion, relaxed 32 placings of 4 pairs of endings, and has a work of separation of 1.13 J/m² for this one", "InGaSb₂ ends, before relaxing and in one cell of its face, in GaSb, InSb at 2.2 Å", "HfGe₂ ends, before relaxing and in one cell of its face, in Hf, Ge at 0.7 Å, Ge at 2.5 Å", "InGaSb₂'s indices are on its ordered cell's axes, and its (100) is the (110) face of its parent zincblende"], "other_endings": ["in the same DFT with InGaSb₂ ending in InSb, GaSb at 2.2 Å, which ranks 0.03 J/m² behind: electron barrier 0.02 eV, hole barrier 0.09 eV, dipole −0.57 eV and work of separation 1.31 J/m², with a bare ionisation energy of 4.44 eV for InGaSb₂ and Ge–Sb nearest across (its joined cell's furthest atom, of Ge, moved 1.11 Å; less sure, for charge in r²SCAN's own bands)", "in the same DFT with InGaSb₂ ending in InSb, GaSb at 2.2 Å and HfGe₂ ending in Ge₂, Hf at 2.2 Å, Ge at 2.9 Å, which ranks 0.45 J/m² behind: electron barrier −0.08 eV, hole barrier 0.19 eV, dipole +0.90 eV and work of separation 0.88 J/m², with a bare ionisation energy of 4.44 eV for InGaSb₂, a bare work function of 5.15 eV for HfGe₂ and Ge–In nearest across (its joined cell's furthest atom, of In, moved 0.50 Å; less sure, for charge in r²SCAN's own bands and a negative barrier)", "another pair of endings ties with the first, in this ranking or in the potential's alone, so its values could have come first"], "bonding": "shortest distance across 2.71 Å (Hf–Ga, the film's atom first); contacts within 1.17 times their covalent radii and 0.7 Å of both atoms' shortest: Hf–Ga 4.7 per nm² at 2.71–3.28 Å, Ge–Ga 1.2 per nm² at 2.77 Å, Hf–Sb 7.0 per nm² at 2.94–3.31 Å, Ge–Sb 1.2 per nm² at 2.98 Å", "structure": {"cell_A": [[4.445, 6.388, 0.0], [-8.889, 6.388, 0.0], [0.0, 0.0, 50.4]], "symbols": "In Sb Ga Sb In Sb Ga Sb In Sb Ga Sb In Sb Ga Sb In Sb Ga Sb In Sb Ga Sb In Sb Ga Sb In Sb Ga Sb In Sb Ga Sb In Sb Ga Sb In Sb Ga Sb In Sb Ga Sb In Sb Ga Sb In Sb Ga Sb In Sb Ga Sb Ge Ge Hf Ge Ge Hf Ge Ge Hf Ge Ge Hf Ge Ge Hf Ge Ge Hf Ge Ge Hf Ge Ge Hf Ge Ge Hf Ge Ge Hf Ge Ge Hf Ge Ge Hf Ge Ge Hf Ge Ge Hf Ge Ge Hf Ge Ge Hf Ge Ge Hf Ge Ge Hf Ge Ge Hf Ge Ge Hf Ge Ge Hf Ge Ge Hf Ge Ge Hf Ge Ge Hf", "substrate_atoms": 60, "positions_from_the_learned_potential_A": [[-4.45, 5.94, 8.37], [-2.23, 10.85, 7.62], [-2.22, 9.63, 10.0], [-4.44, 8.14, 10.06], [-4.44, 6.39, 12.28], [-2.22, 11.07, 12.28], [-2.22, 9.58, 14.5], [-4.44, 8.1, 14.5], [-4.44, 6.39, 16.72], [-2.22, 11.07, 16.72], [-2.22, 9.58, 18.94], [-4.44, 8.1, 18.94], [-4.44, 6.39, 21.17], [-2.22, 11.07, 21.17], [-2.23, 9.48, 23.29], [-4.47, 8.04, 23.43], [-4.5, 6.26, 25.64], [-2.25, 10.96, 25.47], [-2.57, 9.93, 27.9], [-4.43, 7.97, 27.87], [-4.45, 12.33, 8.37], [2.22, 4.46, 7.62], [2.23, 3.25, 10.0], [0.0, 1.75, 10.06], [0.0, 0.0, 12.28], [2.22, 4.68, 12.28], [2.22, 3.19, 14.5], [0.0, 1.71, 14.5], [0.0, 0.0, 16.72], [2.22, 4.68, 16.72], [2.22, 3.19, 18.94], [0.0, 1.71, 18.94], [0.0, 0.0, 21.17], [2.22, 4.68, 21.17], [2.21, 3.18, 23.36], [-0.02, 1.73, 23.38], [-4.4, 12.7, 25.5], [2.13, 4.77, 25.53], [2.23, 3.26, 27.66], [0.12, 1.26, 27.98], [-0.01, 5.94, 8.37], [-2.23, 4.46, 7.62], [-2.22, 3.25, 10.0], [0.0, 8.14, 10.06], [-0.0, 6.39, 12.28], [-2.22, 4.68, 12.28], [-2.22, 3.19, 14.5], [-0.0, 8.1, 14.5], [-0.0, 6.39, 16.72], [-2.22, 4.68, 16.72], [-2.22, 3.19, 18.94], [-0.0, 8.1, 18.94], [-0.0, 6.39, 21.17], [-2.22, 4.68, 21.17], [-2.22, 3.24, 23.41], [0.03, 8.09, 23.41], [-0.11, 6.54, 25.75], [-2.18, 4.64, 25.71], [-1.68, 3.39, 28.09], [0.18, 8.6, 27.82], [0.41, 6.21, 42.72], [0.04, 8.87, 42.78], [-1.07, 7.27, 40.45], [1.52, 7.8, 40.13], [-2.18, 5.67, 38.21], [0.41, 6.2, 37.53], [1.52, 7.8, 35.4], [-1.07, 7.27, 35.37], [0.06, 8.88, 33.27], [0.43, 6.21, 32.32], [-1.01, 7.17, 29.98], [-0.61, 4.58, 30.42], [-1.81, 3.01, 42.72], [-2.18, 5.67, 42.78], [-3.29, 4.07, 40.45], [-0.7, 4.61, 40.13], [0.04, 8.87, 38.21], [-1.81, 3.01, 37.53], [-0.7, 4.61, 35.4], [-3.29, 4.08, 35.37], [-2.19, 5.65, 33.27], [-1.83, 3.02, 32.57], [-3.23, 4.06, 30.61], [1.59, 7.7, 30.29], [-2.55, 8.34, 42.72], [-2.92, 11.0, 42.78], [-4.04, 9.4, 40.45], [-1.44, 9.93, 40.13], [-5.14, 7.8, 38.21], [-2.55, 8.33, 37.53], [-1.44, 9.93, 35.4], [-4.03, 9.4, 35.37], [-2.96, 10.93, 33.25], [-2.43, 8.25, 32.45], [-4.0, 9.41, 30.83], [-3.62, 6.75, 30.42], [-4.78, 5.14, 42.72], [-5.15, 7.8, 42.78], [-6.26, 6.2, 40.45], [-3.67, 6.73, 40.13], [-2.92, 10.99, 38.21], [-4.77, 5.14, 37.53], [-3.66, 6.74, 35.4], [-6.25, 6.21, 35.37], [-5.1, 7.87, 33.25], [-4.84, 5.17, 32.45], [-6.18, 6.07, 30.29], [-1.37, 9.82, 30.35], [-5.52, 10.46, 42.72], [3.0, 6.74, 42.78], [1.89, 5.14, 40.45], [-4.41, 12.06, 40.13], [0.78, 3.54, 38.21], [-5.52, 10.46, 37.53], [-4.4, 12.06, 35.4], [1.9, 5.14, 35.37], [3.02, 6.76, 33.26], [-5.69, 10.59, 32.3], [1.98, 5.01, 29.72], [-6.57, 8.75, 30.21], [-7.74, 7.27, 42.72], [0.78, 3.54, 42.78], [-0.33, 1.94, 40.45], [-6.63, 8.86, 40.13], [3.0, 6.74, 38.21], [-7.74, 7.27, 37.53], [-6.62, 8.87, 35.4], [-0.33, 1.95, 35.37], [0.78, 3.5, 33.28], [-7.61, 7.17, 32.46], [-0.29, 1.94, 30.89], [-4.35, 12.08, 30.29]], "relaxed_positions_A": [[-4.45, 5.94, 8.37], [-2.23, 10.85, 7.62], [-2.22, 9.63, 10.0], [-4.44, 8.14, 10.06], [-4.44, 6.39, 12.28], [-2.22, 11.07, 12.28], [-2.22, 9.58, 14.5], [-4.44, 8.1, 14.5], [-4.44, 6.39, 16.72], [-2.22, 11.07, 16.72], [-2.22, 9.58, 18.94], [-4.44, 8.1, 18.94], [-4.44, 6.39, 21.17], [-2.22, 11.07, 21.17], [-2.2, 9.47, 23.28], [-4.45, 8.04, 23.43], [-4.45, 6.25, 25.61], [-2.21, 10.95, 25.44], [-2.5, 9.89, 27.84], [-4.43, 7.96, 27.85], [-4.45, 12.33, 8.37], [2.22, 4.46, 7.62], [2.23, 3.25, 10.0], [0.0, 1.75, 10.06], [0.0, 0.0, 12.28], [2.22, 4.68, 12.28], [2.22, 3.19, 14.5], [0.0, 1.71, 14.5], [0.0, 0.0, 16.72], [2.22, 4.68, 16.72], [2.22, 3.19, 18.94], [0.0, 1.71, 18.94], [0.0, 0.0, 21.17], [2.22, 4.68, 21.17], [2.22, 3.19, 23.37], [-0.01, 1.74, 23.37], [-4.35, 12.7, 25.48], [2.15, 4.77, 25.55], [2.25, 3.2, 27.62], [0.14, 1.26, 27.95], [-0.01, 5.94, 8.37], [-2.23, 4.46, 7.62], [-2.22, 3.25, 10.0], [0.0, 8.14, 10.06], [0.0, 6.39, 12.28], [-2.22, 4.68, 12.28], [-2.22, 3.19, 14.5], [0.0, 8.1, 14.5], [0.0, 6.39, 16.72], [-2.22, 4.68, 16.72], [-2.22, 3.19, 18.94], [0.0, 8.1, 18.94], [0.0, 6.39, 21.17], [-2.22, 4.68, 21.17], [-2.2, 3.26, 23.41], [0.06, 8.08, 23.42], [-0.07, 6.59, 25.83], [-2.12, 4.66, 25.69], [-1.63, 3.41, 28.08], [0.19, 8.69, 27.83], [0.37, 6.23, 42.78], [0.0, 8.89, 42.84], [-1.11, 7.29, 40.51], [1.48, 7.82, 40.18], [-2.22, 5.69, 38.27], [0.37, 6.22, 37.59], [1.48, 7.82, 35.45], [-1.11, 7.29, 35.43], [0.02, 8.89, 33.31], [0.39, 6.21, 32.38], [-1.03, 7.17, 30.08], [-0.62, 4.57, 30.43], [-1.85, 3.03, 42.78], [-2.22, 5.69, 42.84], [-3.33, 4.09, 40.51], [-0.74, 4.63, 40.18], [0.0, 8.89, 38.27], [-1.85, 3.03, 37.59], [-0.74, 4.63, 35.45], [-3.33, 4.1, 35.43], [-2.22, 5.69, 33.3], [-1.86, 3.05, 32.65], [-3.25, 4.06, 30.7], [1.56, 7.71, 30.28], [-2.59, 8.36, 42.78], [-2.96, 11.02, 42.84], [-4.07, 9.42, 40.51], [-1.48, 9.95, 40.18], [-5.18, 7.82, 38.27], [-2.59, 8.35, 37.59], [-1.48, 9.95, 35.45], [-4.07, 9.42, 35.43], [-3.01, 10.92, 33.27], [-2.49, 8.29, 32.48], [-4.03, 9.42, 30.81], [-3.64, 6.73, 30.41], [-4.81, 5.16, 42.78], [-5.18, 7.82, 42.84], [-6.3, 6.22, 40.51], [-3.7, 6.75, 40.18], [-2.96, 11.02, 38.27], [-4.81, 5.16, 37.59], [-3.7, 6.76, 35.45], [-6.29, 6.23, 35.43], [-5.14, 7.91, 33.27], [-4.87, 5.18, 32.49], [-6.2, 6.07, 30.18], [-1.38, 9.84, 30.33], [-5.56, 10.49, 42.78], [2.96, 6.76, 42.84], [1.85, 5.16, 40.51], [-4.45, 12.08, 40.18], [0.74, 3.56, 38.27], [-5.55, 10.48, 37.59], [-4.44, 12.08, 35.45], [1.86, 5.16, 35.43], [2.98, 6.8, 33.29], [-5.7, 10.59, 32.34], [1.94, 5.02, 29.69], [-6.61, 8.75, 30.2], [-7.78, 7.29, 42.78], [0.74, 3.56, 42.84], [-0.37, 1.96, 40.51], [-6.67, 8.88, 40.18], [2.96, 6.76, 38.27], [-7.78, 7.29, 37.59], [-6.66, 8.89, 35.45], [-0.37, 1.97, 35.43], [0.74, 3.51, 33.32], [-7.65, 7.2, 32.5], [-0.32, 1.95, 30.94], [-4.39, 12.12, 30.31]], "largest_force_eV_per_A": 0.051}, "notes_on_the_results": {"warnings": ["r²SCAN inverts InGaSb₂'s bands, at least with spin–orbit coupling, so its shifts are those of its p and s levels at Γ, which were told apart once beforehand. Its edges are less sure for that.", "The Fermi level has reached r²SCAN's own conduction band, whose carriers hold it back, so the barriers are less sure. The edges are read just behind the relaxed atoms."]}, "run_times": ["structure search with the learned potential PET-MAD and D3 (132 atoms): 246 s on 16 vCPUs (AMD EPYC).", "r²SCAN+rVV10 potentials and edges of a bulk crystal in our DFT code (4 atoms): 4 s on 16 vCPUs (AMD EPYC).", "HSE06 band edges of a bulk crystal in our DFT code (4 atoms): 6 s on 16 vCPUs (AMD EPYC).", "r²SCAN+rVV10 relaxation of a slab in our DFT code, 7 runs (60 to 132 atoms): 49 to 462 s each on 16 vCPUs (AMD EPYC, Intel Xeon).", "r²SCAN+rVV10 single point of a slab in our DFT code, 3 runs (132 atoms): 220 to 271 s each on 60 vCPUs (AMD EPYC).", "r²SCAN+rVV10 single point of a slab in our DFT code, 4 runs (60 to 72 atoms): 67 to 104 s each on 16 vCPUs (AMD EPYC)."]}